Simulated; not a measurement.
{"reaction": "WO2Cl2 + SiHCl → WO2(SiHCl2)Cl", "what": "Insertion in the gas: SiHCl inserts into the W–Cl bond.", "about": "One reaction of two uncharged molecules in the gas. The first is a precursor for atomic layer or chemical vapour deposition, a fragment of one or the product of its earlier exchanges, and the other a co-reactant, etchant, by-product or radical that it may meet. Such reactions run where doses overlap, and are only analogues of those on a surface. The reaction was listed by rule, so the same pair may react faster in another way, and its molecules may never have been made. Each is taken as a monomer, though some, such as BH3 and many of Al's, dimerise. Formulas show which atoms are joined, and no multiple bonds.", "method": {"program": "PySCF 2.15.1, in Gaussian basis sets with density fitting. Elements beyond Kr have scalar-relativistic core potentials, and lighter ones no relativity.", "search": "The learned potential OrbMol-v2 searched each molecule's shapes, conformers and spins. It sought the path from random guesses with the bonds half made, and by drawing the free molecules together, and followed each saddle down on both sides. Isomers of one complex are taken to interconvert freely.", "structures": "The lowest few forms of each molecule and the lowest path's saddles were relaxed in ωB97X-D3(BJ), in def2-TZVP with def2-SVP on C and H. So were that path's intermediates, and the reactants' complex and the deepest one where the potential binds them by over 34 kJ/mol, in one whole spin. That functional also gave the harmonic vibrations (by finite differences), the dipoles, the Mayer bond orders and the Hirshfeld charges, whose free atoms are spherical, spin-restricted Hartree–Fock ones.", "energies": "Single points on those structures in def2-TZVPD, with no counterpoise correction. ωB97M-V is the main method, and each molecule has the spin that is lowest in it. Open shells are unrestricted, and so is a singlet saddle, pair's complex or molecule with a partly filled d shell, where ωB97X-D3(BJ) finds that lower. Those states were tested for stability only in that functional, from which the others start. The d⁰ molecules of Cr, Ru and Os were tested too, unless a doubt says otherwise, but are taken as open shells only where all four functionals prefer that by 8 kJ/mol or more, since exact exchange favours it. Other singlet molecules are restricted and untested. r²SCAN has no exact exchange, and usually puts barriers too low. Spin–orbit coupling is left out, but for the levels of free O, OH and halogen atoms, which are from separate first-order PBE0 runs in our DFT code.", "CCSD(T)": "On restricted Hartree–Fock orbitals with a frozen core, in def2-TZVPP, plus MP2's change on going to def2-QZVPP. It isn't extrapolated to a complete basis. Transition metals' outer s and p shells, and the d shells of Ga to Br and In to I, are correlated in these valence bases with no counterpoise correction, which overbinds their saddles and complexes (by up to 26 kJ/mol, or 39%, in a few tests in MP2).", "thermal_terms": "Ideal gases at 1 bar, of rigid rotors with unscaled harmonic vibrations, each in one conformer. The entropy of modes under about 100 cm⁻¹ is damped by Grimme's formula. All the methods share these terms.", "rates": "Transition-state theory from the free reactants over each saddle, with Eckart's tunnelling. That is in series with their meeting, as hard spheres 5 Å across, and with the products' parting, by detailed balance with such a meeting (or for a single product, with its falling apart at kT/h). They're forward rates, in the limit of high pressure, with any complex in a steady state. An error of 10 kJ/mol changes one eightfold at 300 °C. The shared entropies' error can be tenfold too, and isn't in the spread."}, "known_errors": ["Against measurements on small molecules, ωB97M-V missed three of our five marks. Its reaction enthalpies are off by 7 kJ/mol on average (8%) in 27 cases with no transition metal, which passed, and by 20 (24%) in 14 with one, which missed. Its 16 rates of abstraction are off threefold on average, which passed. Its 12 other rates are off twentyfold, and their changes between like cases by 106%, which missed. The worst are its only two of transition metals: Ti(NMe2)4 with NH3 is ten million times too slow, for no known reason, and Fe(CO)4 with H2, which changes spin, 20,000 times too fast. Its 20 activation energies are off by 7 kJ/mol (42%), which missed. In that order CCSD(T), which lacks that Ti case, is off by 6%, 16%, elevenfold, eightfold and 21%. Four more cases have no calculated rate. Nearly all the rates are of silanes and germanes, and none is of Mo, W, Ru, Rh or Ir, nor of an exchange between centres, a silylation, an addition to an oxo or a transfer of O.", "In 47 random cases with a rate, most of them small, a separate search from other random starts gave one over ten times higher in 1 (2%), by 300,000 times, and over ten times lower in 2.", "DFT refines only the potential's lowest saddle for a stage, unless that fails. "], "molecules": {"WO2Cl2": {"spin": "singlet", "reacting_bonds": ["W–Cl 2.25 Å, order 1.09"], "charges_e": ["W +0.78"], "dipole_D": 1.84, "symmetry_number": 2}, "SiHCl": {"spin": "singlet", "dipole_D": 1.05, "symmetry_number": 1}, "WO2(SiHCl2)Cl": {"spin": "singlet", "reacting_bonds": ["W–Si 2.54 Å, order 0.86", "Si–Cl 2.04 Å, order 1.17"], "charges_e": ["W +0.67", "Si +0.26"], "dipole_D": 1.09, "symmetry_number": 1}}, "the_parted_bond_in_the_product": "W–Cl 3.66 Å, order 0.05", "reaction_enthalpy_at_298_K_kJ_mol": {"ωB97M-V": -156.6, "PW6B95-D3(BJ)": -162.2, "PBE0-D3(BJ)": -174.2, "r²SCAN-D4": -170.0, "CCSD(T)": -159.8, "range": "17.6 kJ/mol, 11% of their mean size", "signs": "agree"}, "of_which_zero_point_kJ_mol": 9.9, "reaction_entropy_at_298_K_J_mol_K": -161.9, "ωB97M-V_reaction_free_energy_at_1_bar_kJ_mol": {"100 °C": -95.2, "200 °C": -77.7, "300 °C": -60.1, "400 °C": -42.5}, "paths": [{"whole_spin": "singlet", "tries": 64, "path": "The lowest found. A lower one may exist.", "stages": [{"no_barrier": "On the potential the free reactants can fall together into the product with no barrier. ωB97X-D3(BJ) single points at 23 places on that approach, from +1 to -199 kJ/mol over those molecules in their lowest spins, show none over 4 kJ/mol, though one between two of them wouldn't show, and that functional and basis tend to bind more than ωB97M-V does."}]}], "rates": {"no_saddle": "The methods enter only by the reaction's free energy, so their agreement says nothing of the rate's error.", "°C": [100, 200, 300, 400], "log10_rate_constant_cm3_per_molecule_and_s": {"hard spheres": [-9.5, -9.5, -9.4, -9.4]}, "ωB97M-V_log10_chance_per_collision": [0.0, 0.0, 0.0, 0.0], "ωB97M-V_limited_at_300_°C_by": "the reactants' meeting, so this is only a ceiling, and the need to line up can make the real rate far lower"}, "doubts": ["A single product has to lose its energy in collisions, so at a reactor's low pressure the rate can be far lower, or the product may fall apart in another way."], "run_times": ["search over shapes, conformers and spins, with the learned potential OrbMol-v2, 3 runs (3 to 8 atoms): 14 to 27 s each on 4 vCPUs (AMD EPYC, Intel Xeon).", "ωB97X-D3(BJ) relaxations and vibrations, and single points in four functionals, in PySCF, 2 runs (5 to 8 atoms): 180 to 1,107 s each on 8 vCPUs (AMD EPYC).", "ωB97X-D3(BJ) relaxations and vibrations, and single points in four functionals, in PySCF (3 atoms): 33 s on 4 vCPUs (AMD EPYC).", "search for a reaction's path, with the learned potential OrbMol-v2 (8 atoms): 172 s on 16 vCPUs (AMD EPYC).", "ωB97X-D3(BJ) single points along a path, in PySCF (8 atoms): 463 s on 8 vCPUs (AMD EPYC).", "ωB97X-D3(BJ) relaxation of a complex, in PySCF (8 atoms): 386 s on 8 vCPUs (AMD EPYC).", "CCSD(T) in a triple-zeta basis, and MP2 in that and a quadruple-zeta one, in PySCF (5 atoms): 248 s on 8 vCPUs (AMD EPYC).", "CCSD(T) in a triple-zeta basis, and MP2 in that and a quadruple-zeta one, in PySCF (3 atoms): 40 s on 4 vCPUs (AMD EPYC).", "CCSD(T) in a triple-zeta basis, and MP2 in that and a quadruple-zeta one, in PySCF (8 atoms): 1,281 s on 16 vCPUs (Intel Xeon)."]}